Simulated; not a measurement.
{"title": "Electromigration barriers: the divacancy in Pd2Al3", "crystal": {"formula": "Pd2Al3", "structure": "D513", "space group": "P-3m1 (164)", "r²SCAN conventional cell's edges in Å, and its angles": [4.218, 4.218, 5.162, 90.0, 90.0, 119.999]}, "method": "Plane-wave PAW DFT in our DFT code, in a periodic cell of 135 sites, at the perfect crystal's lattice at 0 K, with no spin–orbit coupling or zero-point energy. The learned potential PET-MAD proposed the starting structures, and gives none of the values. Structures and vibrations are r²SCAN's, without spin, with 0.25 eV of Gaussian smearing and k-points about 0.25 Å⁻¹ apart. Energies are single points on an interpolated mesh that is three times as fine, extrapolated from 0.15 eV of smearing to none, each with a search for lower electronic and magnetic states at 0.41 Å⁻¹. PBEsol and RPBE take those structures, scaled to their own volumes of the crystal. The smooth cutoff's middle is 390 eV in r²SCAN and 360 eV in the others. Each energy is corrected to zero pressure, by r²SCAN's stress and bulk modulus. The vibrations of form 2, form 3, the saddle of hop 4 and the saddle of hop 7 were run separately, in 50 minutes on an H100, and aren't among its listed runs.", "lab_check": "This method missed its lab check. The main method differed from the measured values of 12 energies of vacancies' formation and migration by 12% on average; 5 elements' activation energies of self-diffusion by 3% on average; 5 elements' diffusion coefficients at high temperatures by a factor of 6.9 on average (all too low); 7 tracers' activation energies in compounds by 27% on average (5 too high); and 4 tracers' diffusion coefficients in compounds by a factor of 110 on average (all too low). Those are in Al, Co, Cu, Mo, MoSi2, Ni2Si, Ni3Al, NiAl, TiAl and W, and we found no firm value for Ru, Rh or Ir. Only the compounds' tracers were outside our limits. Compounds were taken as exactly stoichiometric, though a slight excess of one element can move their energies by more than these misses.", "our_tests": "In r²SCAN, in five or six crystals of high symmetry, cells of over twice the size moved 24 single defects' formation energies by 2% on average (0.13 eV at most), and 10 vacancies' barriers by 2% (0.08 eV). One of those cells' 9 searches for an interstitial missed its lowest form, by 0.2 eV. Denser k-points moved such energies by under 1% on average, and prefactors by up to threefold. A second search, on another potential, repeated 20 of 20 defects' barriers, and VASP's single points differed on 13 by under 1% on average (0.04 eV at most). A search can still miss a lower form or route. ", "about": "As this defect travels it carries 1 Al atom the other way and 1 Pd atom the other way. A migration barrier is the highest saddle of the lowest route found on which the defect advances without end, over the lowest form that has the same atoms, which needn't lie on that route. How much it carries depends on its number too, so the activation energy adds its formation energy, with atoms taken from or given to the bulk. That is an effective energy at 300 °C, with the chemical potentials that the bulk's single defects set at the exact composition. Rates are from classical harmonic transition-state theory, with the forms in equilibrium with each other, and are poor for barriers under about 0.15 eV. All methods use r²SCAN's vibrations of all the free atoms, in which any mode under 1.0 THz counts as that, but for a saddle's unstable one. Diffusion is that of a walk on the listed hops. A hop with no prefactor of its own takes that of r²SCAN's limiting one, and a form with no vibrations of its own takes the entropy of r²SCAN's lowest. The walk's count of parallel paths can be threefold off. The temperatures stand for a working chip, an accelerated test and the hottest step in making its wiring, at zero pressure. The current's force isn't calculated here. Lengths are in Å, volumes in Å³, charges in e and moments in μB. Directions have three indices. Bader charges are rough, and are left out where the program found their basins unstable.", "search": {"about": "The potential tried hops of near atoms of either element into an empty site, and of two in a chain where one alone fell back. The defect had to stay within about 5 Å across, with at most three further misplaced atoms or empty sites. It sought no saddle over 7 eV. r²SCAN screened the likely hops by single points, and refined the lowest routes by climbing-image elastic bands.", "on the potential": {"forms": 264, "elastic bands": 773}, "in r²SCAN": {"single points": 45, "relaxations": 11, "elastic bands": 10}}, "effective formation energy of its lowest form, eV": {"r²SCAN": 2.78, "PBEsol": 2.84, "RPBE": 2.44, "spread": "0.41 eV, or 15% of their mean size"}, "binding energy of form 1 against its parts far apart (Al vacancy and Pd vacancy), in eV, positive if bound": {"r²SCAN": 0.27, "PBEsol": 0.22, "RPBE": 0.16}, "supercell": [[12.6537, 0.0, 0.0], [-6.3268, 10.9584, 0.0], [0.0, 0.0, 15.4867]], "perfect crystal, in r²SCAN": {"Al": {"mean Bader charge": 1.81, "mean Bader volume": 7.67}, "Pd": {"mean Bader charge": -2.72, "mean Bader volume": 28.27}}, "forms, with energies over each method's lowest": [{"form": 1, "energy, eV": {"r²SCAN": 0.0, "PBEsol": 0.0, "RPBE": 0.0}, "in r²SCAN": {"parts": [{"part": "Al vacancy", "site's multiplicity and symmetry": "2, 3m.", "neighbours": {"Pd": "1 at 2.62, 3 at 2.68", "Al": "3 at 2.96, 3 at 2.99"}, "neighbours in the perfect cell": {"Pd": "1 at 2.52, 4 at 2.64", "Al": "3 at 2.86, 3 at 3.05"}, "neighbours' mean Bader charges": {"Pd": -2.52, "Al": 1.71}}, {"part": "Pd vacancy", "neighbours": {"Al": "4 at 2.55, 3 at 2.80", "Pd": "3 at 2.88"}, "neighbours in the perfect cell": {"Al": "1 at 2.52, 3 at 2.57, 4 at 2.64", "Pd": "3 at 2.93"}, "neighbours' mean Bader charges": {"Al": 1.71, "Pd": -3.09}}], "the parts' distances from each other": [2.52], "structure": {"elements, in order": "Al80Pd53", "positions": [[0.0001, 0.0418, -0.0735], [2.252, 1.135, 1.8513], [-0.0001, 0.0433, 5.0693], [-0.0001, 2.4353, 8.4847], [2.0882, 1.2294, 6.9751], [0.0001, 0.0078, 10.3324], [0.0002, 2.4351, 13.7477], [2.0894, 1.2288, 12.1775], [-2.0726, 3.632, -0.074], [-2.1275, 6.0923, 3.3425], [0.0001, 5.0356, 1.851], [-2.0717, 3.6311, 5.0688], [-2.102, 6.0811, 8.4974], [-0.0001, 4.8467, 6.9748], [-2.1022, 3.6489, 10.3322], [-2.1093, 6.0888, 13.6599], [0.0001, 4.8477, 12.1772], [-4.2158, 7.3067, 0.0021], [-4.2233, 9.7225, 3.3426], [-2.1176, 8.518, 1.8255], [-4.2186, 7.3052, 5.1807], [-4.2204, 9.7503, 8.4975], [-2.1138, 8.5204, 6.9906], [-4.2172, 7.3059, 10.3239], [-4.2173, 9.7402, 13.66], [-2.1093, 8.523, 12.148], [4.2309, -0.0074, -0.0246], [4.2309, 2.4489, 3.3425], [6.3269, 1.2277, 1.8255], [4.2087, 0.0052, 5.1688], [4.2084, 2.4325, 8.4974], [6.3268, 1.223, 6.9906], [4.2138, 0.0024, 10.3204], [4.2187, 2.4351, 13.6599], [6.3269, 1.2181, 12.1479], [2.0729, 3.6319, -0.0737], [2.1275, 6.0923, 3.3424], [4.2268, 4.8754, 1.8284], [2.0714, 3.6311, 5.0691], [2.102, 6.0811, 8.4973], [4.2086, 4.8651, 6.9951], [2.1023, 3.6488, 10.3322], [2.1093, 6.0887, 13.6599], [4.2137, 4.8679, 12.156], [0.0002, 7.3203, -0.0246], [0.0, 9.7407, 3.3291], [2.1178, 8.5181, 1.8255], [0.0, 7.295, 5.1686], [0.0, 9.7407, 8.4942], [2.1137, 8.5204, 6.9906], [0.0001, 7.3008, 10.3204], [0.0002, 9.7408, 13.6553], [2.1095, 8.523, 12.148], [8.4231, -0.0073, -0.0247], [8.4226, 2.4491, 3.3425], [10.4016, 1.135, 1.8513], [8.4448, 0.0051, 5.1688], [8.4452, 2.4325, 8.4974], [10.5652, 1.2294, 6.975], [8.44, 0.0023, 10.3204], [8.4351, 2.4351, 13.6599], [10.5644, 1.2289, 12.1774], [6.3269, 3.6505, 0.002], [6.3268, 6.088, 3.3397], [8.427, 4.8754, 1.8285], [6.3267, 3.6535, 5.1807], [6.3268, 6.088, 8.4984], [8.4449, 4.8651, 6.9952], [6.3269, 3.652, 10.3238], [6.3269, 6.0881, 13.6592], [8.4401, 4.8678, 12.1559], [4.2161, 7.3069, 0.0022], [4.2234, 9.7225, 3.3426], [6.3269, 8.513, 1.8286], [4.2185, 7.3052, 5.1807], [4.2204, 9.7502, 8.4975], [6.3268, 8.5338, 6.9952], [4.2173, 7.306, 10.3239], [4.2175, 9.7403, 13.66], [6.3269, 8.5283, 12.156], [2.1511, 1.1932, 4.3315], [0.0, 2.4351, 5.9564], [2.105, 1.2198, 9.5122], [0.0001, 2.4352, 11.1622], [2.0937, 1.2263, 14.7305], [-2.1163, 6.0708, 0.8109], [-0.0002, 4.9193, 4.3312], [-2.1153, 6.0812, 5.9801], [0.0001, 4.8659, 9.5119], [-2.1039, 6.0848, 11.1414], [0.0001, 4.8526, 14.7305], [-4.2364, 9.7429, 0.8111], [-2.1081, 8.5237, 4.3553], [-4.227, 9.7388, 5.9801], [-2.1083, 8.5236, 9.5132], [-4.2181, 9.7466, 11.1415], [-2.1075, 8.5239, 14.6668], [4.2068, 2.4502, 0.8109], [6.3268, 1.2164, 4.3553], [4.2151, 2.444, 5.98], [6.3269, 1.2168, 9.5131], [4.2128, 2.4324, 11.1415], [6.327, 1.2162, 14.6668], [2.1166, 6.0709, 0.8108], [4.2188, 4.8708, 4.3542], [2.1151, 6.0811, 5.98], [4.2172, 4.8699, 9.5195], [2.104, 6.0848, 11.1414], [4.2201, 4.8717, 14.6745], [0.0002, 9.7407, 0.8094], [2.108, 8.5237, 4.3553], [-0.0001, 9.7407, 5.9729], [2.1083, 8.5235, 9.5132], [0.0001, 9.7408, 11.1352], [2.1078, 8.5239, 14.6667], [8.4469, 2.4502, 0.811], [10.5023, 1.1931, 4.3315], [8.4384, 2.444, 5.98], [10.5488, 1.2198, 9.5121], [8.441, 2.4324, 11.1414], [10.5602, 1.2265, 14.7305], [6.327, 6.088, 0.8155], [8.4348, 4.8709, 4.3543], [6.3268, 6.088, 5.9818], [8.4366, 4.8699, 9.5195], [6.3269, 6.088, 11.141], [8.4337, 4.8716, 14.6745], [4.2365, 9.7431, 0.8111], [6.3268, 8.5222, 4.3544], [4.2268, 9.7387, 5.9802], [6.3269, 8.5241, 9.5196], [4.2182, 9.7467, 11.1415], [6.327, 8.5209, 14.6747]]}}}, {"form": 2, "energy, eV": {"r²SCAN": 0.2, "PBEsol": 0.16, "RPBE": 0.1}, "in r²SCAN": {"parts": [{"part": "Al vacancy", "site's multiplicity and symmetry": "1, -3m."}, "Pd vacancy"], "the parts' distances from each other": [4.94], "its vibrations' entropy over form 1's, with thermal expansion, in k": 0.8, "its share of these defects at 300 °C": 0.1}}, {"form": 3, "energy, eV": {"r²SCAN": 0.23, "PBEsol": 0.18, "RPBE": 0.13}, "in r²SCAN": {"parts": [{"part": "Al vacancy", "site's multiplicity and symmetry": "1, -3m."}, "Pd vacancy"], "the parts' distances from each other": [2.57], "its vibrations' entropy over form 1's, with thermal expansion, in k": 0.9, "its share of these defects at 300 °C": 0.06}}, {"form": 4, "energy, eV": {"r²SCAN": 0.45, "PBEsol": 0.33, "RPBE": 0.35}, "in r²SCAN": {"parts": [{"part": "Al vacancy", "site's multiplicity and symmetry": "2, 3m."}, "Pd vacancy"], "the parts' distances from each other": [2.64]}}, {"form": 5, "energy, eV": {"r²SCAN": 0.58, "PBEsol": 0.29, "RPBE": 0.39}, "in r²SCAN": {"parts": ["Pd vacancy", "Pd vacancy", {"part": "Pd on Al's site", "site's multiplicity and symmetry": "2, 3m."}], "the parts' distances from each other, from an antisite's lattice site": [4.3, 2.52, 2.64]}}, {"form": 6, "energy, eV": {"r²SCAN": 0.85, "PBEsol": 0.7, "RPBE": 0.7}, "in r²SCAN": {"parts": [{"part": "Al vacancy", "site's multiplicity and symmetry": "2, 3m."}, "Pd vacancy", "Pd vacancy", {"part": "Pd interstitial", "neighbours": {"Al": "1 at 2.56, 6 at 2.60 to 2.63", "Pd": "1 at 2.95, 2 at 2.98, 1 at 2.99"}}], "the parts' distances from each other": [2.52, 2.64, 2.58, 4.3, 3.03, 3.02]}}, {"form": 7, "energy, eV": {"r²SCAN": 1.18, "PBEsol": 1.19, "RPBE": 0.95}, "in r²SCAN": {"parts": [{"part": "Al vacancy", "site's multiplicity and symmetry": "1, -3m."}, {"part": "Al vacancy", "site's multiplicity and symmetry": "2, 3m."}, "Al on Pd's site"], "the parts' distances from each other, from an antisite's lattice site": [4.13, 2.57, 2.52]}}], "hops, with energies likewise": [{"hop": 1, "from form": 3, "to form": 4, "moves": ["Al goes 2.92 Å along about ⟨211⟩, from Al's site to Al's site"], "saddle, eV": {"r²SCAN": 0.9, "PBEsol": 0.73, "RPBE": 0.68}}, {"hop": 2, "from form": 1, "to form": 4, "moves": ["Al goes 2.91 Å along about ⟨12-1⟩, from Al's site to Al's site"], "saddle, eV": {"r²SCAN": 0.96, "PBEsol": 0.72, "RPBE": 0.72}}, {"hop": 3, "from form": 7, "to form": 1, "moves": ["Al goes 2.14 Å, from Pd's site to Al's site"], "saddle, eV": {"r²SCAN": 1.2, "PBEsol": 1.17, "RPBE": 0.97}}, {"hop": 4, "from form": 5, "to form": 1, "moves": ["Pd goes 2.61 Å, from Al's site to Pd's site"], "saddle, eV": {"r²SCAN": 1.2, "PBEsol": 1.11, "RPBE": 1.01}, "r²SCAN Vineyard prefactor from form 1, THz": 97.0}, {"hop": 5, "from form": 4, "to form": 5, "moves": ["Pd goes 2.42 Å along about ⟨001⟩, from Pd's site to Al's site"], "saddle, eV": {"r²SCAN": 1.31, "PBEsol": 1.14, "RPBE": 1.01}, "r²SCAN Vineyard prefactor from form 1, THz": 1800.0}, {"hop": 6, "from form": 6, "to form": 6, "moves": ["Al goes 2.88 Å along about ⟨12-1⟩, from Al's site to Al's site"], "saddle, eV": {"r²SCAN": 1.36, "PBEsol": 1.08, "RPBE": 1.06}}, {"hop": 7, "from form": 6, "to form": 5, "moves": ["Pd goes 2.47 Å along about ⟨2-21⟩, from off the sites to Al's site"], "saddle, eV": {"r²SCAN": 1.41, "PBEsol": 1.27, "RPBE": 1.14}, "r²SCAN Vineyard prefactor from form 1, THz": 160.0}, {"hop": 8, "from form": 3, "to form": 3, "moves": ["Pd goes 2.92 Å along about ⟨-111⟩, from Pd's site to Pd's site"], "saddle, eV": {"r²SCAN": 1.59, "PBEsol": 1.35, "RPBE": 1.31}, "r²SCAN Vineyard prefactor from form 1, THz": 2200.0}], "directions": {"in the basal plane": {"the hops in one period of r²SCAN's route, each in some orientation and sense": [5, 4, 4, 5, 2, 2], "limiting hop": {"r²SCAN": 5, "PBEsol": 5, "RPBE": 4}, "migration barrier, eV": {"r²SCAN": 1.31, "PBEsol": 1.14, "RPBE": 1.01, "spread": "0.31 eV, or 26% of their mean size"}, "activation energy, with its formation, eV": {"r²SCAN": 4.1, "PBEsol": 3.98, "RPBE": 3.45, "spread": "0.65 eV, or 17% of their mean size"}, "r²SCAN migration volume": -7.3, "rates": {"r²SCAN unstable mode, i THz": 2.5, "r²SCAN Vineyard prefactor from form 1, in the fixed cell, THz": 1800.0, "doubt": "This prefactor is over a hundred times our hops' median. Higher saddles tend to have larger ones, as they soften more of the vibrations. We haven't tested whether the harmonic approximation holds there, so these rates may be far off.", "prefactor with thermal expansion, as used, THz": 140.0, "prefactor in a method with another limiting hop or lowest form, from r²SCAN's vibrations of those, with thermal expansion, as used, THz": {"RPBE": 26.0}, "log10 of the passages over one such saddle each way, per second, over the number of defects in the lowest form": {"100 °C": {"r²SCAN": -3.6, "PBEsol": -1.2, "RPBE": -0.2, "spread": 3.4}, "300 °C": {"r²SCAN": 2.6, "PBEsol": 4.2, "RPBE": 4.5, "spread": 1.9}, "400 °C": {"r²SCAN": 4.3, "PBEsol": 5.6, "RPBE": 5.9, "spread": 1.6}}}, "log10 of the defect's own diffusion coefficient at 300 °C, in cm²/s": {"r²SCAN": -12.7, "PBEsol": -11.6, "RPBE": -10.9}, "limiting saddle, in r²SCAN": {"moving atoms": [{"element": "Pd", "off the straight line": 0.07, "neighbours": {"Al": "1 at 2.52, 2 at 2.54, 2 at 2.78, 1 at 2.89"}, "Bader charge": -1.62, "Bader volume": 29.2}], "structure": {"elements, in order": "Al80Pd53", "positions": [[0.0064, 0.1963, 0.187], [2.1897, 1.171, 1.9281], [0.0665, 0.0792, 5.1339], [0.0115, 2.4286, 8.48], [2.0896, 1.2288, 6.8908], [0.0036, 0.0074, 10.3132], [0.011, 2.429, 13.692], [2.0877, 1.2299, 12.1466], [-1.9904, 3.5845, 0.1038], [-2.1065, 6.103, 3.3355], [0.0015, 4.9696, 1.8435], [-2.08, 3.6361, 5.0596], [-2.1064, 6.085, 8.4882], [0.0023, 4.8692, 6.9688], [-2.1026, 3.6492, 10.3245], [-2.1157, 6.0744, 13.6592], [-0.0004, 4.8416, 12.1524], [-4.2188, 7.3129, 0.0008], [-4.1984, 9.7092, 3.3407], [-2.1067, 8.5109, 1.8135], [-4.2171, 7.3011, 5.1547], [-4.2187, 9.7628, 8.4748], [-2.1042, 8.521, 6.9767], [-4.219, 7.306, 10.3222], [-4.2348, 9.7508, 13.6651], [-2.1128, 8.5236, 12.1462], [4.2223, -0.0025, -0.0014], [4.255, 2.4341, 3.3407], [6.3387, 1.2219, 1.8135], [4.1426, 0.0435, 5.1596], [4.1985, 2.425, 8.4748], [6.3312, 1.2146, 6.9767], [4.2124, 0.0033, 10.3053], [4.2008, 2.4449, 13.6651], [6.3247, 1.2209, 12.1462], [1.9419, 3.5491, 0.1878], [2.1167, 6.0913, 3.3301], [4.2214, 4.8782, 1.8224], [2.0736, 3.5555, 5.1338], [2.1069, 6.0817, 8.486], [4.217, 4.8705, 6.9852], [2.1044, 3.6461, 10.3132], [2.1112, 6.067, 13.657], [4.2142, 4.8641, 12.1583], [0.002, 7.3099, -0.0074], [0.0071, 9.7367, 3.3221], [2.1232, 8.515, 1.8137], [0.0018, 7.2802, 5.135], [0.0, 9.7409, 8.4828], [2.1122, 8.5214, 6.9753], [0.0001, 7.3031, 10.3143], [0.0022, 9.7397, 13.6483], [2.1117, 8.5217, 12.1438], [8.4332, -0.0038, -0.0072], [8.4241, 2.4257, 3.3355], [10.46, 1.1671, 1.8434], [8.4588, 0.0112, 5.1351], [8.4398, 2.4346, 8.4882], [10.547, 1.2162, 6.9688], [8.4381, 0.0013, 10.3144], [8.4443, 2.4479, 13.6591], [10.5696, 1.2325, 12.1525], [6.3202, 3.65, 0.0007], [6.3187, 6.0927, 3.3383], [8.4343, 4.8713, 1.8277], [6.3312, 3.6544, 5.1546], [6.3289, 6.0869, 8.4951], [8.4447, 4.8653, 6.9846], [6.3261, 3.6537, 10.3222], [6.3231, 6.0902, 13.6801], [8.4375, 4.8695, 12.1574], [4.2203, 7.3043, -0.0084], [4.219, 9.7326, 3.3301], [6.3218, 8.5164, 1.8224], [4.2272, 7.3002, 5.1403], [4.2224, 9.7458, 8.486], [6.3263, 8.524, 6.9852], [4.2202, 7.3043, 10.3209], [4.2372, 9.7495, 13.657], [6.3305, 8.5297, 12.1583], [0.0099, 2.4306, 1.8469], [-0.0216, 2.4477, 5.9821], [2.1101, 1.217, 9.484], [0.0008, 2.4348, 11.1253], [2.1172, 1.2128, 14.6739], [-2.1098, 6.0754, 0.8019], [0.024, 4.8634, 4.3282], [-2.109, 6.0846, 5.9652], [0.0007, 4.869, 9.4984], [-2.1044, 6.0841, 11.1326], [0.0006, 4.8633, 14.6766], [-4.2288, 9.7572, 0.8203], [-2.1047, 8.5465, 4.344], [-4.2232, 9.7506, 5.9464], [-2.1134, 8.5249, 9.504], [-4.2187, 9.7461, 11.1338], [-2.1089, 8.5259, 14.6624], [4.1984, 2.4365, 0.8202], [6.3088, 1.2023, 4.344], [4.2068, 2.435, 5.9463], [6.3232, 1.2208, 9.504], [4.213, 2.4334, 11.1338], [6.3246, 1.2163, 14.6623], [2.1111, 6.0751, 0.7944], [4.1932, 4.8462, 4.3423], [2.1185, 6.0828, 5.9676], [4.2184, 4.8671, 9.511], [2.1063, 6.0833, 11.1329], [4.1918, 4.8507, 14.6869], [0.0037, 9.7388, 0.8019], [2.1117, 8.5217, 4.3415], [0.0018, 9.7398, 5.9613], [2.112, 8.5216, 9.5041], [-0.001, 9.7415, 11.1286], [2.1115, 8.5219, 14.6569], [8.4465, 2.4424, 0.8019], [10.5628, 1.2004, 4.3282], [8.4388, 2.437, 5.9652], [10.5463, 1.2178, 9.4984], [8.4415, 2.4334, 11.1326], [10.5513, 1.2207, 14.6767], [6.3269, 6.0881, 0.8182], [8.4408, 4.8675, 4.3457], [6.3263, 6.0883, 5.9685], [8.4361, 4.8703, 9.5095], [6.3259, 6.0887, 11.1501], [8.4501, 4.8622, 14.6846], [4.2303, 9.7456, 0.7945], [6.3354, 8.5567, 4.3423], [4.2273, 9.7352, 5.9676], [6.33, 8.5246, 9.511], [4.2207, 9.7456, 11.1329], [6.3309, 8.5558, 14.6869]]}}}, "along c": {"the hops in one period of r²SCAN's route, each in some orientation and sense": [8, 1, 5, 4, 2, 1], "limiting hop": {"r²SCAN": 8, "PBEsol": 8, "RPBE": 8}, "migration barrier, eV": {"r²SCAN": 1.59, "PBEsol": 1.35, "RPBE": 1.31, "spread": "0.28 eV, or 20% of their mean size"}, "activation energy, with its formation, eV": {"r²SCAN": 4.37, "PBEsol": 4.19, "RPBE": 3.74, "spread": "0.63 eV, or 15% of their mean size"}, "r²SCAN migration volume": -8.4, "rates": {"r²SCAN unstable mode, i THz": 0.6, "r²SCAN Vineyard prefactor from form 1, in the fixed cell, THz": 2200.0, "doubt": "This prefactor is over a hundred times our hops' median. Higher saddles tend to have larger ones, as they soften more of the vibrations. We haven't tested whether the harmonic approximation holds there, so these rates may be far off.", "prefactor with thermal expansion, as used, THz": 120.0, "log10 of the passages over one such saddle each way, per second, over the number of defects in the lowest form": {"100 °C": {"r²SCAN": -7.4, "PBEsol": -4.1, "RPBE": -3.6, "spread": 3.8}, "300 °C": {"r²SCAN": 0.1, "PBEsol": 2.2, "RPBE": 2.6, "spread": 2.5}, "400 °C": {"r²SCAN": 2.2, "PBEsol": 4.0, "RPBE": 4.3, "spread": 2.1}}}, "log10 of the defect's own diffusion coefficient at 300 °C, in cm²/s": {"r²SCAN": -14.1, "PBEsol": -12.0, "RPBE": -11.9}, "limiting saddle, in r²SCAN": {"moving atoms": [{"element": "Pd", "off the straight line": 1.42, "neighbours": {"Al": "2 at 2.54, 2 at 2.94", "Pd": "2 at 2.75, 2 at 3.10"}, "Bader charge": -0.89, "Bader volume": 23.9}], "structure": {"elements, in order": "Al80Pd53", "positions": [[0.0421, 2.4454, 3.2817], [2.0992, 1.1573, 1.7452], [0.0163, 0.0144, 5.1633], [0.0079, 2.4419, 8.5035], [2.1108, 1.2278, 6.9831], [0.0044, 0.0213, 10.3237], [-0.0477, 2.3977, 13.7407], [2.0964, 1.259, 12.205], [-2.0706, 3.6288, -0.0693], [-2.1041, 6.099, 3.3363], [0.0103, 4.8926, 1.8151], [-2.0961, 3.6603, 5.1681], [-2.1049, 6.1013, 8.5029], [0.0078, 4.8734, 6.9881], [-2.1001, 3.6627, 10.3423], [-2.0914, 6.1137, 13.6614], [0.0027, 4.864, 12.1665], [-4.2071, 7.3062, -0.0193], [-4.1935, 9.7378, 3.3434], [-2.0908, 8.5018, 1.8286], [-4.2091, 7.3167, 5.1629], [-4.2138, 9.7636, 8.513], [-2.1003, 8.5362, 6.9969], [-4.215, 7.334, 10.3539], [-4.3154, 9.8677, 13.7547], [-2.1245, 8.5497, 12.1677], [4.1781, 0.021, 0.0698], [4.2107, 2.4341, 3.3201], [6.3403, 1.2457, 1.8253], [4.2221, 0.0126, 5.1444], [4.2165, 2.4434, 8.4986], [6.3364, 1.2277, 6.9839], [4.218, 0.0148, 10.3186], [4.2322, 2.4553, 13.6717], [6.334, 1.2273, 12.1505], [1.9759, 3.4224, 0.0], [2.1246, 6.1037, 3.3266], [4.2221, 4.8749, 1.8275], [2.1206, 3.6557, 5.1661], [2.1098, 6.1007, 8.4947], [4.2284, 4.8775, 6.992], [2.1057, 3.6644, 10.3204], [2.1108, 6.0939, 13.6593], [4.2236, 4.8917, 12.1602], [0.0056, 7.3098, -0.0156], [0.0117, 9.7469, 3.3218], [2.1519, 8.5281, 1.8039], [0.0157, 7.3083, 5.152], [0.0051, 9.752, 8.4966], [2.1207, 8.5384, 6.9828], [0.0042, 7.3204, 10.3473], [0.0097, 9.74, 13.6573], [2.1282, 8.5409, 12.1528], [8.4311, 0.0095, 0.0191], [8.4664, 2.435, 3.3191], [10.703, 1.1967, 1.7323], [8.459, 0.0167, 5.1328], [8.4427, 2.4491, 8.4899], [10.5624, 1.2326, 6.9737], [8.4411, 0.0131, 10.3238], [8.4085, 2.4401, 13.6582], [10.5301, 1.2372, 12.1433], [6.3277, 3.6596, 0.0155], [6.3325, 6.1134, 3.334], [8.4303, 4.8783, 1.8294], [6.3375, 3.6638, 5.1394], [6.3341, 6.1057, 8.504], [8.443, 4.8804, 6.9901], [6.3213, 3.6676, 10.3348], [6.3096, 6.1274, 13.6828], [8.4352, 4.8834, 12.165], [4.2186, 7.3068, 0.0], [4.2302, 9.755, 3.3183], [6.3429, 8.5884, 1.8149], [4.2298, 7.3175, 5.151], [4.2276, 9.761, 8.4927], [6.3395, 8.5416, 6.9941], [4.2223, 7.3218, 10.3357], [4.2667, 9.7873, 13.6719], [6.3332, 8.5406, 12.1684], [2.1087, 1.23, 4.3182], [0.0106, 2.4475, 5.9704], [2.1143, 1.2329, 9.5162], [0.0109, 2.4413, 11.1682], [0.3406, 0.5874, 15.4842], [-2.0874, 6.0525, 0.8079], [0.0125, 4.864, 4.331], [-2.0938, 6.0945, 5.979], [0.0025, 4.8807, 9.5159], [-2.1079, 6.0974, 11.139], [0.0296, 4.8367, 14.6862], [-4.154, 9.6808, 0.8493], [-2.0898, 8.5279, 4.3631], [-4.2037, 9.7532, 5.9783], [-2.1124, 8.5411, 9.5264], [-4.2177, 9.7862, 11.1905], [-2.0973, 8.5555, 14.6663], [4.1738, 2.4438, 0.8005], [6.3344, 1.2232, 4.3477], [4.2255, 2.4424, 5.9708], [6.3249, 1.2339, 9.5077], [4.206, 2.4427, 11.1559], [6.2853, 1.2184, 14.6788], [2.1056, 6.0448, 0.8082], [4.2241, 4.8772, 4.3518], [2.1171, 6.0962, 5.9706], [4.2209, 4.8815, 9.5161], [2.1118, 6.0968, 11.1349], [4.1821, 4.8458, 14.6786], [0.0187, 9.7421, 0.811], [2.1235, 8.5346, 4.3392], [0.0162, 9.7514, 5.9724], [2.1161, 8.5353, 9.5073], [0.0052, 9.7596, 11.138], [2.1205, 8.5254, 14.6669], [8.4579, 2.4613, 0.8204], [10.584, 1.2404, 4.2963], [8.453, 2.4412, 5.9604], [10.5484, 1.236, 9.5084], [8.4304, 2.454, 11.1238], [10.4615, 1.2429, 14.6378], [6.323, 6.099, 0.82], [8.4495, 4.8842, 4.3487], [6.3338, 6.1002, 5.9794], [8.4369, 4.8897, 9.5143], [6.3295, 6.1062, 11.1475], [8.4276, 4.8871, 14.6758], [4.256, 9.7678, 0.7986], [6.3373, 8.539, 4.3544], [4.2283, 9.7602, 5.9649], [6.3385, 8.5419, 9.5219], [4.2264, 9.7578, 11.1324], [6.3312, 8.5691, 14.6881]]}}}}, "for reference, copper's vacancy, calculated alike": {"migration barrier, eV": {"r²SCAN": 0.81, "PBEsol": 0.82, "RPBE": 0.69}, "activation energy, with its formation, eV": {"r²SCAN": 1.96, "PBEsol": 2.07, "RPBE": 1.68}}, "doubts": ["Some of these results are doubtful; see the notes after them."], "notes_on_the_results": {"doubts": ["The potential's search left paths untried or unsettled that might be lower along c."]}, "run_times": ["r²SCAN relaxation of the crystal, and its stresses in each functional, in our DFT code (5 atoms): 66 s on 16 vCPUs (AMD EPYC).", "r²SCAN relaxation in our DFT code (135 atoms): 10 s on one H200.", "r²SCAN single point, with a search for lower electronic states, in our DFT code (135 atoms): 18 s on one H200.", "PBEsol single point, with a search for lower electronic states, in our DFT code (135 atoms): 13 s on one H200.", "RPBE single point, with a search for lower electronic states, in our DFT code (135 atoms): 13 s on one H200.", "r²SCAN vibrations in our DFT code, 2 runs (135 atoms): 12 to 13 s each on one H200.", "search for forms and paths on a learned potential (133 atoms): 8,217 s on 16 vCPUs (AMD EPYC).", "r²SCAN single points on proposed structures in our DFT code, 8 runs (133 atoms): 133 to 407 s each on 16 vCPUs (AMD EPYC, Intel Xeon, Intel Xeon 6975P-C, Intel Xeon Platinum 8488C).", "r²SCAN relaxation in our DFT code, 8 runs (133 atoms): 54 to 329 s each on 16 vCPUs (AMD EPYC, Intel Xeon, Intel Xeon 6975P-C, Intel Xeon Platinum 8559C).", "r²SCAN relaxation in our DFT code, 3 runs (133 atoms): 9 to 11 s each on one H100.", "r²SCAN climbing-image elastic band in our DFT code, 4 runs (133 atoms): 474 to 722 s each on 16 vCPUs (AMD EPYC, AMD EPYC 9755, Intel Xeon 6975P-C).", "r²SCAN climbing-image elastic band in our DFT code, 6 runs (133 atoms): 21 to 46 s each on one H100.", "r²SCAN single point, with a search for lower electronic states, in our DFT code, 6 runs (133 atoms): 21 to 33 s each on one H100.", "PBEsol single point, with a search for lower electronic states, in our DFT code, 7 runs (133 atoms): 14 to 25 s each on one H100.", "RPBE single point, with a search for lower electronic states, in our DFT code, 6 runs (133 atoms): 14 to 20 s each on one H100.", "RPBE single point, with a search for lower electronic states, in our DFT code, 9 runs (133 atoms): 148 to 472 s each on 16 vCPUs (AMD EPYC, AMD EPYC 9755, Intel Xeon, Intel Xeon 6975P-C).", "r²SCAN single point, with a search for lower electronic states, in our DFT code, 9 runs (133 atoms): 228 to 797 s each on 16 vCPUs (AMD EPYC, AMD EPYC 9755, Intel Xeon, Intel Xeon 6975P-C).", "r²SCAN vibrations, for some of the atoms, in our DFT code, 15 runs (133 atoms): 82 to 119 s each on one H100.", "PBEsol single point, with a search for lower electronic states, in our DFT code, 8 runs (133 atoms): 164 to 377 s each on 16 vCPUs (AMD EPYC, Intel Xeon, Intel Xeon 6975P-C, Intel Xeon Platinum 8488C)."]}